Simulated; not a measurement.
{"formula": "SrTi4(AsO4)6", "space_group": "R-3", "property": "infrared spectrum", "method": {"name": "r²SCAN, from the harmonic vibrations at Γ and the Born charges", "program": "dft", "known_error": "In our tests of r²SCAN on 200 measured infrared and Raman lines of 41 crystals, half of the frequencies were within 1.6% and nine in ten within 7%, soft ones worst, but no intensity was compared with a measurement."}, "notes": ["By symmetry, the optical modes are 17Ag + 17Eg, seen in Raman spectra alone; and 17Au + 17Eu, seen in infrared spectra alone.", "Only a few kinds of bond are examined in naming a mode's motion, so it may also stretch others.", "The lines are at their harmonic, transverse frequencies. Stability away from Γ wasn't calculated. Intensities are areas, averaged over directions and for a mole of the formula as it's written. A relative one has the largest as 100, and is null where symmetry forbids the line. Brackets give the direction of the field that is absorbed. Only the main shares of the kinetic energy are given.", "The remaining notes are on the crystal's structure and ground state.", "In a wide-gap oxide of Ti, V, Nb, Ta, Mo or W, the gap in r²SCAN is typically 0 to 15% below the measured edge of absorption, by our tests."], "values": {"infrared_active_lines": 34, "strongest_line_cm-1": 787, "its_intensity_km_per_mol": 11533, "total_intensity_km_per_mol": 45674, "highest_polar_longitudinal_frequency_cm-1": 1031, "lines": [{"frequency_cm-1": 51, "symmetry": "Eu (⊥ c)", "relative_intensity": 2, "raman_active": false, "kinetic_energy": "Sr 68%, O 24%"}, {"frequency_cm-1": 73, "symmetry": "Eg", "relative_intensity": null, "raman_active": true, "kinetic_energy": "O 72%, As 28%"}, {"frequency_cm-1": 96, "symmetry": "Eu (⊥ c)", "relative_intensity": 0, "raman_active": false, "kinetic_energy": "O 57%, As 30%"}, {"frequency_cm-1": 109, "symmetry": "Au (∥ c)", "relative_intensity": 0, "raman_active": false, "kinetic_energy": "O 62%, As 22%"}, {"frequency_cm-1": 122, "symmetry": "Ag", "relative_intensity": null, "raman_active": true, "kinetic_energy": "O 63%, As 19%, Ti 18%"}, {"frequency_cm-1": 129, "symmetry": "Ag", "relative_intensity": null, "raman_active": true, "kinetic_energy": "As 55%, O 26%, Ti 19%"}, {"frequency_cm-1": 129, "symmetry": "Eg", "relative_intensity": null, "raman_active": true, "kinetic_energy": "O 46%, As 36%, Ti 19%"}, {"frequency_cm-1": 133, "symmetry": "Eg", "relative_intensity": null, "raman_active": true, "kinetic_energy": "O 44%, As 30%, Ti 26%"}, {"frequency_cm-1": 134, "symmetry": "Au (∥ c)", "relative_intensity": 0, "raman_active": false, "kinetic_energy": "O 51%, As 47%"}, {"frequency_cm-1": 143, "symmetry": "Eu (⊥ c)", "relative_intensity": 3, "raman_active": false, "kinetic_energy": "O 33%, As 31%, Ti 29%"}, {"frequency_cm-1": 153, "symmetry": "Ag", "relative_intensity": null, "raman_active": true, "kinetic_energy": "O 51%, As 38%"}, {"frequency_cm-1": 166, "symmetry": "Eg", "relative_intensity": null, "raman_active": true, "kinetic_energy": "O 53%, As 35%"}, {"frequency_cm-1": 173, "symmetry": "Au (∥ c)", "relative_intensity": 0, "raman_active": false, "kinetic_energy": "Sr 64%, O 30%"}, {"frequency_cm-1": 185, "symmetry": "Ag", "relative_intensity": null, "raman_active": true, "kinetic_energy": "O 66%, As 22%"}, {"frequency_cm-1": 196, "symmetry": "Eg", "relative_intensity": null, "raman_active": true, "kinetic_energy": "O 73%, As 18%"}, {"frequency_cm-1": 199, "symmetry": "Ag", "relative_intensity": null, "raman_active": true, "kinetic_energy": "O 73%, As 27%"}, {"frequency_cm-1": 210, "symmetry": "Eu (⊥ c)", "relative_intensity": 12, "raman_active": false, "kinetic_energy": "O 65%, As 24%"}, {"frequency_cm-1": 223, "symmetry": "Au (∥ c)", "relative_intensity": 6, "raman_active": false, "kinetic_energy": "O 72%, As 21%"}, {"frequency_cm-1": 227, "symmetry": "Eu (⊥ c)", "relative_intensity": 5, "raman_active": false, "kinetic_energy": "O 75%, As 15%"}, {"frequency_cm-1": 240, "symmetry": "Au (∥ c)", "relative_intensity": 0, "raman_active": false, "kinetic_energy": "O 78%, As 17%"}, {"frequency_cm-1": 251, "symmetry": "Eg", "relative_intensity": null, "raman_active": true, "kinetic_energy": "O 76%, As 19%"}, {"frequency_cm-1": 254, "symmetry": "Au (∥ c)", "relative_intensity": 11, "raman_active": false, "kinetic_energy": "O 68%, Ti 19%"}, {"frequency_cm-1": 255, "symmetry": "Eu (⊥ c)", "relative_intensity": 26, "raman_active": false, "kinetic_energy": "O 70%, As 20%"}, {"frequency_cm-1": 262, "symmetry": "Ag", "relative_intensity": null, "raman_active": true, "kinetic_energy": "O 61%, Ti 32%"}, {"frequency_cm-1": 269, "symmetry": "Eu (⊥ c)", "relative_intensity": 7, "raman_active": false, "kinetic_energy": "O 85%"}, {"frequency_cm-1": 280, "symmetry": "Eg", "relative_intensity": null, "raman_active": true, "kinetic_energy": "O 70%, Ti 21%"}, {"frequency_cm-1": 289, "symmetry": "Ag", "relative_intensity": null, "raman_active": true, "kinetic_energy": "O 62%, Ti 37%"}, {"frequency_cm-1": 291, "symmetry": "Eu (⊥ c)", "relative_intensity": 3, "raman_active": false, "kinetic_energy": "O 78%, Ti 19%"}, {"frequency_cm-1": 296, "symmetry": "Au (∥ c)", "relative_intensity": 7, "raman_active": false, "kinetic_energy": "O 57%, Ti 37%"}, {"frequency_cm-1": 316, "symmetry": "Au (∥ c)", "relative_intensity": 26, "raman_active": false, "kinetic_energy": "O 87%"}, {"frequency_cm-1": 321, "symmetry": "Eg", "relative_intensity": null, "raman_active": true, "kinetic_energy": "O 80%"}, {"frequency_cm-1": 321, "symmetry": "Eu (⊥ c)", "relative_intensity": 25, "raman_active": false, "kinetic_energy": "O 73%, Ti 19%"}, {"frequency_cm-1": 336, "symmetry": "Ag", "relative_intensity": null, "raman_active": true, "kinetic_energy": "O 88%"}, {"frequency_cm-1": 349, "symmetry": "Eg", "relative_intensity": null, "raman_active": true, "kinetic_energy": "O 73%, Ti 18%"}, {"frequency_cm-1": 358, "symmetry": "Ag", "relative_intensity": null, "raman_active": true, "kinetic_energy": "O 78%"}, {"frequency_cm-1": 366, "symmetry": "Eg", "relative_intensity": null, "raman_active": true, "kinetic_energy": "O 76%, As 20%"}, {"frequency_cm-1": 370, "symmetry": "Eu (⊥ c)", "relative_intensity": 7, "raman_active": false, "kinetic_energy": "O 78%, As 16%"}, {"frequency_cm-1": 381, "symmetry": "Au (∥ c)", "relative_intensity": 11, "raman_active": false, "kinetic_energy": "O 73%, Ti 18%"}, {"frequency_cm-1": 388, "symmetry": "Eu (⊥ c)", "relative_intensity": 8, "raman_active": false, "kinetic_energy": "O 77%, Ti 17%"}, {"frequency_cm-1": 395, "symmetry": "Au (∥ c)", "relative_intensity": 0, "raman_active": false, "kinetic_energy": "O 65%, As 32%"}, {"frequency_cm-1": 400, "symmetry": "Ag", "relative_intensity": null, "raman_active": true, "kinetic_energy": "O 82%"}, {"frequency_cm-1": 402, "symmetry": "Eg", "relative_intensity": null, "raman_active": true, "kinetic_energy": "O 79%, Ti 18%"}, {"frequency_cm-1": 423, "symmetry": "Ag", "relative_intensity": null, "raman_active": true, "kinetic_energy": "O 88%"}, {"frequency_cm-1": 432, "symmetry": "Eu (⊥ c)", "relative_intensity": 20, "raman_active": false, "kinetic_energy": "O 39%, Ti 31%, As 30%"}, {"frequency_cm-1": 436, "symmetry": "Au (∥ c)", "relative_intensity": 1, "raman_active": false, "kinetic_energy": "O 46%, Ti 39%"}, {"frequency_cm-1": 455, "symmetry": "Ag", "relative_intensity": null, "raman_active": true, "kinetic_energy": "O 45%, Ti 34%, As 21%"}, {"frequency_cm-1": 463, "symmetry": "Au (∥ c)", "relative_intensity": 3, "raman_active": false, "kinetic_energy": "O 67%, As 24%"}, {"frequency_cm-1": 464, "symmetry": "Au (∥ c)", "relative_intensity": 3, "raman_active": false, "kinetic_energy": "O 56%, Ti 28%, As 15%"}, {"frequency_cm-1": 482, "symmetry": "Eg", "relative_intensity": null, "raman_active": true, "kinetic_energy": "O 52%, Ti 27%, As 21%"}, {"frequency_cm-1": 493, "symmetry": "Eg", "relative_intensity": null, "raman_active": true, "kinetic_energy": "O 55%, Ti 24%, As 21%"}, {"frequency_cm-1": 510, "symmetry": "Eu (⊥ c)", "relative_intensity": 2, "raman_active": false, "kinetic_energy": "O 62%, As 20%, Ti 18%"}, {"frequency_cm-1": 540, "symmetry": "Ag", "relative_intensity": null, "raman_active": true, "kinetic_energy": "O 64%, Ti 19%, As 16%"}, {"frequency_cm-1": 787, "symmetry": "Eu (⊥ c)", "relative_intensity": 100, "raman_active": false, "kinetic_energy": "O 84%, As 16%", "motion": "stretches As–O"}, {"frequency_cm-1": 788, "symmetry": "Eg", "relative_intensity": null, "raman_active": true, "kinetic_energy": "O 82%, As 18%", "motion": "stretches As–O"}, {"frequency_cm-1": 796, "symmetry": "Au (∥ c)", "relative_intensity": 54, "raman_active": false, "kinetic_energy": "O 84%, As 16%", "motion": "stretches As–O"}, {"frequency_cm-1": 796, "symmetry": "Ag", "relative_intensity": null, "raman_active": true, "kinetic_energy": "O 82%, As 18%", "motion": "stretches As–O"}, {"frequency_cm-1": 800, "symmetry": "Eu (⊥ c)", "relative_intensity": 16, "raman_active": false, "kinetic_energy": "O 85%", "motion": "stretches As–O"}, {"frequency_cm-1": 808, "symmetry": "Eg", "relative_intensity": null, "raman_active": true, "kinetic_energy": "O 85%", "motion": "stretches As–O"}, {"frequency_cm-1": 821, "symmetry": "Eu (⊥ c)", "relative_intensity": 27, "raman_active": false, "kinetic_energy": "O 83%, As 16%", "motion": "stretches As–O"}, {"frequency_cm-1": 822, "symmetry": "Eg", "relative_intensity": null, "raman_active": true, "kinetic_energy": "O 86%", "motion": "stretches As–O"}, {"frequency_cm-1": 827, "symmetry": "Ag", "relative_intensity": null, "raman_active": true, "kinetic_energy": "O 85%, As 15%", "motion": "stretches As–O"}, {"frequency_cm-1": 918, "symmetry": "Au (∥ c)", "relative_intensity": 0, "raman_active": false, "kinetic_energy": "O 94%", "motion": "stretches As–O"}, {"frequency_cm-1": 922, "symmetry": "Eu (⊥ c)", "relative_intensity": 1, "raman_active": false, "kinetic_energy": "O 98%", "motion": "stretches As–O"}, {"frequency_cm-1": 923, "symmetry": "Eg", "relative_intensity": null, "raman_active": true, "kinetic_energy": "O 96%", "motion": "stretches As–O"}, {"frequency_cm-1": 953, "symmetry": "Ag", "relative_intensity": null, "raman_active": true, "kinetic_energy": "O 99%", "motion": "stretches As–O"}, {"frequency_cm-1": 984, "symmetry": "Au (∥ c)", "relative_intensity": 1, "raman_active": false, "kinetic_energy": "O 87%", "motion": "stretches As–O"}, {"frequency_cm-1": 991, "symmetry": "Ag", "relative_intensity": null, "raman_active": true, "kinetic_energy": "O 88%", "motion": "stretches As–O"}, {"frequency_cm-1": 1002, "symmetry": "Au (∥ c)", "relative_intensity": 6, "raman_active": false, "kinetic_energy": "O 89%", "motion": "stretches As–O"}]}, "structure": {"cell": {"a": 8.558, "c": 23.295}, "sites": [["Sr", "3a", 0, 0, 0], ["Ti", "6c", 0, 0, 0.1465], ["Ti", "6c", 0, 0, 0.3551], ["As", "18f", 0.002, 0.2814, 0.748], ["O", "18f", 0.0138, 0.821, 0.1889], ["O", "18f", 0.0237, 0.1866, 0.0883], ["O", "18f", 0.087, 0.2161, 0.399], ["O", "18f", 0.0934, 0.2154, 0.6962]], "relaxed_in": "r²SCAN", "starting_structure": "a guess, made by putting other elements into another crystal's structure, and relaxing or resizing it with learned potentials"}, "ground_state": {"method": "r²SCAN", "program": "dft", "energy_above_hull_meV_per_atom": 0, "magnetic_order": "none"}, "notes_on_the_results": {"notes": ["The Born charges, as means over directions and each element's atoms, are 2.69 for Sr, 6.01 for Ti, 4.46 for As and −2.23 for O. A line's dipole needn't follow from the mean Born charges, since their principal values run from 3.45 to 5.25 for As and from −4.86 to −0.98 for O."]}, "run_times": {"this_property": ["r²SCAN DFPT Γ-point phonons, permittivity and Born charges with their ground state (35 atoms, 25 k-points, further k-points of its own for the field's response): 71 s on 16 vCPUs (AMD EPYC)."]}}